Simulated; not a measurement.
{"series": "Wet etching by HF₂⁻, with 3 further water molecules: Si–OH, with H or GeH₃ on the centre", "what_changes": "the number of GeH₃ groups on the centre", "about": "These values are gathered from the members' own records, and the series may have further members that aren't given here. A pair of members is compared in the methods that have both. The methods disagree on it if two put it in opposite orders, each by more than any stated margin, and it's otherwise too close to tell if one is within that margin. Signs are counted likewise. A percentage is null where the mean size is within the margin. Agreement between methods doesn't show that they're right.", "quantities": [{"quantity": "the free-energy barrier at 25 °C, in kJ/mol, as the largest rise from the separate reactants, their complex or an intermediate", "methods_and_checks": ["Each cluster is a free molecule, whose name gives the bond that breaks after a dash, or as atoms 1 and 2 of its SMILES, and one step's rate isn't a film's etch rate. The functionals' values are def2-TZVPD single points by PySCF 2.15.1, in SMD water unless another continuum is named, on B3LYP-D4's structures, which a learned potential proposed, and with B3LYP-D4's vibrations. Any CCSD(T) is Psi4 1.11's DLPNO, with MP2's correction to the basis limit and ωB97M-V's solvation. The separate reactants are the cluster alone, and the etchant with its waters, each at 1 mol/L but for water, which is pure. Every method's barrier is along the path whose top is the lowest found by ωB97M-V, though it may start from a minimum beside that path, and every method's highest free energy is on that same path, which needn't be the lowest by the other methods. These calculations missed their check against measurements. ωB97M-V's barriers are 13 kJ/mol (17%) off on average for molecules in water, and order 49 of 53 clearly different pairs rightly, but its differences are about as far off as the measured ones are large. Against films' etch rates it's 27 kJ/mol (30%) off for Si, Ge and their compounds, and 44 (54%) too low for metals' oxides. It orders only 24 of 35 clear pairs of films rightly, and wrongly makes nitride faster than silica in dilute HF, and Ge slower than Si in H₂O₂."], "members": [{"member": "SiH(GeH₃)₂–OH", "note": "Associative.", "ωB97M-V": 62.0, "PBE0-D3(BJ)": 64.5, "r²SCAN-D4": 52.9, "LC-ωPBE-D3(BJ)": 72.1, "ωB97M-V in C-PCM": 54.4}, {"member": "Si(GeH₃)₃–OH", "note": "Associative.", "ωB97M-V": 59.2, "PBE0-D3(BJ)": 63.3, "r²SCAN-D4": 52.8, "LC-ωPBE-D3(BJ)": 62.2, "ωB97M-V in C-PCM": 57.7}], "agreement": {"margin": 4.0, "all methods": {"on_each_member's_sign": {"agree": 2, "disagree": 0}, "on_each_pair's_order": {"agree": 0, "disagree": 0, "too_close_to_tell": 1}}, "PBE0-D3(BJ) against ωB97M-V": {"on_each_member's_sign": {"agree": 2, "disagree": 0}, "on_each_pair's_order": {"agree": 0, "disagree": 0, "too_close_to_tell": 1}, "mean_difference": 3.3, "mean_absolute_difference_as_percent_of_the_mean_size": 5.4, "mean_absolute_difference_in_changes_between_members_as_percent_of_their_mean_size": null}, "r²SCAN-D4 against ωB97M-V": {"on_each_member's_sign": {"agree": 2, "disagree": 0}, "on_each_pair's_order": {"agree": 0, "disagree": 0, "too_close_to_tell": 1}, "mean_difference": -7.75, "mean_absolute_difference_as_percent_of_the_mean_size": 12.8, "mean_absolute_difference_in_changes_between_members_as_percent_of_their_mean_size": null}, "LC-ωPBE-D3(BJ) against ωB97M-V": {"on_each_member's_sign": {"agree": 2, "disagree": 0}, "on_each_pair's_order": {"agree": 0, "disagree": 0, "too_close_to_tell": 1}, "mean_difference": 6.55, "mean_absolute_difference_as_percent_of_the_mean_size": 10.8, "mean_absolute_difference_in_changes_between_members_as_percent_of_their_mean_size": null}, "ωB97M-V in C-PCM against ωB97M-V": {"on_each_member's_sign": {"agree": 2, "disagree": 0}, "on_each_pair's_order": {"agree": 0, "disagree": 0, "too_close_to_tell": 1}, "mean_difference": -4.55, "mean_absolute_difference_as_percent_of_the_mean_size": 7.5, "mean_absolute_difference_in_changes_between_members_as_percent_of_their_mean_size": null}}}, {"quantity": "the path's highest free energy above the separate reactants at 25 °C, in kJ/mol", "methods_and_checks": ["Each cluster is a free molecule, whose name gives the bond that breaks after a dash, or as atoms 1 and 2 of its SMILES, and one step's rate isn't a film's etch rate. The functionals' values are def2-TZVPD single points by PySCF 2.15.1, in SMD water unless another continuum is named, on B3LYP-D4's structures, which a learned potential proposed, and with B3LYP-D4's vibrations. Any CCSD(T) is Psi4 1.11's DLPNO, with MP2's correction to the basis limit and ωB97M-V's solvation. The separate reactants are the cluster alone, and the etchant with its waters, each at 1 mol/L but for water, which is pure. Every method's barrier is along the path whose top is the lowest found by ωB97M-V, though it may start from a minimum beside that path, and every method's highest free energy is on that same path, which needn't be the lowest by the other methods. These calculations missed their check against measurements. ωB97M-V's barriers are 13 kJ/mol (17%) off on average for molecules in water, and order 49 of 53 clearly different pairs rightly, but its differences are about as far off as the measured ones are large. Against films' etch rates it's 27 kJ/mol (30%) off for Si, Ge and their compounds, and 44 (54%) too low for metals' oxides. It orders only 24 of 35 clear pairs of films rightly, and wrongly makes nitride faster than silica in dilute HF, and Ge slower than Si in H₂O₂."], "members": [{"member": "SiH(GeH₃)₂–OH", "ωB97M-V": 62.0, "PBE0-D3(BJ)": 64.5, "r²SCAN-D4": 52.9, "LC-ωPBE-D3(BJ)": 72.1, "ωB97M-V in C-PCM": 54.4}, {"member": "Si(GeH₃)₃–OH", "ωB97M-V": 59.2, "PBE0-D3(BJ)": 63.3, "r²SCAN-D4": 52.8, "LC-ωPBE-D3(BJ)": 62.2, "ωB97M-V in C-PCM": 57.7}], "agreement": {"margin": 4.0, "all methods": {"on_each_member's_sign": {"agree": 2, "disagree": 0}, "on_each_pair's_order": {"agree": 0, "disagree": 0, "too_close_to_tell": 1}}, "PBE0-D3(BJ) against ωB97M-V": {"on_each_member's_sign": {"agree": 2, "disagree": 0}, "on_each_pair's_order": {"agree": 0, "disagree": 0, "too_close_to_tell": 1}, "mean_difference": 3.3, "mean_absolute_difference_as_percent_of_the_mean_size": 5.4, "mean_absolute_difference_in_changes_between_members_as_percent_of_their_mean_size": null}, "r²SCAN-D4 against ωB97M-V": {"on_each_member's_sign": {"agree": 2, "disagree": 0}, "on_each_pair's_order": {"agree": 0, "disagree": 0, "too_close_to_tell": 1}, "mean_difference": -7.75, "mean_absolute_difference_as_percent_of_the_mean_size": 12.8, "mean_absolute_difference_in_changes_between_members_as_percent_of_their_mean_size": null}, "LC-ωPBE-D3(BJ) against ωB97M-V": {"on_each_member's_sign": {"agree": 2, "disagree": 0}, "on_each_pair's_order": {"agree": 0, "disagree": 0, "too_close_to_tell": 1}, "mean_difference": 6.55, "mean_absolute_difference_as_percent_of_the_mean_size": 10.8, "mean_absolute_difference_in_changes_between_members_as_percent_of_their_mean_size": null}, "ωB97M-V in C-PCM against ωB97M-V": {"on_each_member's_sign": {"agree": 2, "disagree": 0}, "on_each_pair's_order": {"agree": 0, "disagree": 0, "too_close_to_tell": 1}, "mean_difference": -4.55, "mean_absolute_difference_as_percent_of_the_mean_size": 7.5, "mean_absolute_difference_in_changes_between_members_as_percent_of_their_mean_size": null}}}]}